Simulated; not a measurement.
{"material": "F-43m BAs(110) on Pnma LaLuO₃(100)", "family": "junctions of semiconductors and insulators", "design": {"substrate": "LaLuO3", "film": "BAs", "fit": 1}, "method": "One abrupt interface between two stoichiometric slabs in vacuum, at 0 K, with the film strained to the substrate. Indices are on the axes of each space group's standard setting. Each crystal was relaxed beforehand in r²SCAN+rVV10 in VASP. The learned potential PET-MAD ranked its faces and endings, and with D3 chose the arrangement, and but for magnetic metals and some other magnets set the film's thinning and inner displacements and each slab's far face, which DFT holds as they are. r²SCAN+rVV10 in our DFT code (PAW, 480 eV, dipole correction) relaxed up to 6 Å on each side of the interface, and the same atoms of each slab alone, for up to three pairs of endings. The values are those of the pair with the highest work of separation less the cost of its two cuts, which is the potential's less what the bare slabs gain in DFT. Band edges are those of the unstrained bulk crystals in HSE06, plus any spin–orbit shift from r²SCAN in VASP, lined up by the atoms' potentials in each slab's middle, and followed to the interface along any field there.", "check_against_measurements": {"summary": "The valence offsets were compared with published measurements on 103 pairs, whatever face was measured, and the conduction offsets on 40, many of them derived from measured gaps. They were 0.91 and 0.93 eV off (root mean square). Half of the valence offsets were within 0.38 eV, but 19 missed by over 1 eV, and the worst by 3.9 eV. Sorted afterwards, those with a face that is said to be made neutral by a partly filled plane, or with a warning of a field, did no better than predicting no change, and those with a gap of over 6 eV were about 1.2 eV off. The work and the dipole are unchecked. About a fifth of the library was added after this comparison: most of its magnets, ordered alloys and semimetals, every crystal of over 24 atoms, and those with Pr, Nd or a noble gas.", "properties": {"valence offset": {"bar": "missed, with a mean error in a change of 0.92 eV, against a bar of 0.35 and 1.76 for predicting no change", "least_change_taken_as_resolved": "0.95 eV"}, "conduction offset": {"bar": "missed, with a mean error in a change of 0.70 eV, against a bar of 0.35 and 1.42 for predicting no change", "least_change_taken_as_resolved": "0.95 eV"}}}, "known_limit": "Where our DFT code holds a lanthanide's 4f shell in the core, it uses pslibrary's PAW files with an added f projector. That projector was set by agreement with VASP, so a repeat in VASP isn't wholly independent. Our DFT code often warns that a k-mesh, which is shifted off Γ, lacks the crystal's symmetry. For 107 bulk crystals with that warning, the HSE06 gaps were within 0.1 eV of VASP's. Its effect on the slabs is untested.", "warnings": ["The 4f electrons of Lu are held in the core, as for a trivalent atom, by pslibrary's PAW files with an added f projector that was set by agreement with VASP.", "Nothing tests how far the two crystals would react in time, or whether this interface could be grown. Other faces, endings or oxygen contents can give very different values."], "caution": "Some of these results are doubtful; see the notes after them.", "substrate": {"formula": "LaLuO3", "space_group": "Pnma", "lattice_lengths_A": [5.956, 8.295, 5.778], "face": "(100)", "cells_in_the_ending": 1, "outer_planes_before_relaxing": "O₂, LaLu₂O at 1.0 Å, LaO at 1.5 Å, O₂ at 2.3 Å", "on_the_relaxed_bare_face": "each element's outermost atom lies at a depth of 0.0 Å for O, 0.7 Å for La and 0.9 Å for Lu", "hse06_gap_eV": 6.56, "r2scan_rvv10_gap_without_spin_orbit_coupling_eV": 5.11, "spin_orbit_coupling_included": true, "bare_ionisation_energy_eV": 6.6, "bare_electron_affinity_eV": 0.04}, "film": {"formula": "BAs", "space_group": "F-43m", "lattice_lengths_A": [4.78, 4.78, 4.78], "face": "(110)", "cells_in_the_ending": 1, "outer_planes_before_relaxing": "BAs, BAs at 1.7 Å", "on_the_relaxed_bare_face": "each element's outermost atom lies at a depth of 0.0 Å for As and 0.5 Å for B", "note": "The lattice lengths are the unstrained crystal's, and the bare levels the strained film's.", "hse06_gap_eV": 1.75, "r2scan_rvv10_gap_without_spin_orbit_coupling_eV": 1.34, "spin_orbit_coupling_included": true, "bare_ionisation_energy_eV": 5.41, "bare_electron_affinity_eV": 3.66}, "fit": "3 cells of BAs(110) on 1 of LaLuO₃(100), with [1-1-2] along [001], in 47.9 Å² and 154 atoms; the film is strained by +0.2% and −1.3% in the plane and +0.3% along its normal", "values": {"valence_offset_eV": 3.61, "conduction_offset_eV": -1.19, "work_of_separation_J_per_m2": 1.78, "shortest_distance_across_A": 1.44, "interface_dipole_eV": 2.43, "alignment": "straddling (type I), with the lower conduction edge in BAs and the higher valence edge in BAs"}, "standard_errors": {}, "definitions": {"valence_offset_eV": "The film's valence edge less the substrate's.", "conduction_offset_eV": "The film's conduction edge less the substrate's.", "work_of_separation_J_per_m2": "The energy to part the interface into two relaxed slabs, with the film still strained.", "shortest_distance_across_A": "The shortest distance between an atom of the substrate and one of the film.", "interface_dipole_eV": "How far joining raises the film's levels against the substrate's, from where a common vacuum level puts them."}, "search": ["the learned potential PET-MAD, with D3's dispersion, relaxed 32 placings, and has a work of separation of 1.91 J/m² for this one", "LaLuO₃ ends, before relaxing and in one cell of its face, in O₂, LaLu₂O at 1.0 Å, LaO at 1.5 Å, O₂ at 2.3 Å", "BAs ends, before relaxing and in one cell of its face, in BAs, BAs at 1.7 Å"], "other_endings": [], "bonding": "shortest distance across 1.44 Å (B–O, the film's atom first); contacts within 1.17 times their covalent radii and 0.7 Å of both atoms' shortest: B–O 4.2 per nm² at 1.44–1.46 Å, As–Lu 4.2 per nm² at 2.79–2.88 Å, As–La 4.2 per nm² at 2.93–3.45 Å", "structure": {"cell_A": [[5.778, 0.0, 0.0], [0.0, 8.295, 0.0], [0.0, 0.0, 57.6]], "symbols": "O O La O Lu Lu O La O O O O La O Lu Lu O La O O O O La O Lu Lu O La O O O O La O Lu Lu O La O O O O La O Lu Lu O La O O O O La O Lu Lu O La O O O O La O Lu Lu O La O O B As B As B As B As B As B As B As B As B As B As B As B As B As B As B As B As B As B As B As B As B As B As B As B As B As B As B As B As B As B As B As B As B As B As B As B As B As B As B As B As B As B As", "substrate_atoms": 70, "positions_from_the_learned_potential_A": [[3.69, 4.01, 7.09], [3.69, 0.13, 7.08], [2.97, 6.22, 7.73], [0.62, 2.07, 7.63], [5.63, 0.1, 7.98], [5.63, 4.05, 7.98], [5.24, 6.22, 8.14], [2.86, 2.08, 8.09], [1.67, 4.7, 9.12], [1.67, 7.74, 9.12], [4.71, 3.67, 9.81], [4.71, 0.48, 9.81], [0.13, 6.22, 10.58], [2.21, 2.07, 10.59], [2.87, 0.0, 10.89], [2.87, 4.14, 10.89], [3.55, 6.22, 11.14], [5.71, 2.07, 11.25], [1.13, 4.66, 12.1], [1.13, 7.78, 12.1], [4.02, 3.64, 12.72], [4.02, 0.51, 12.72], [2.81, 6.22, 13.61], [0.67, 2.07, 13.62], [0.0, 0.0, 13.9], [0.0, 4.15, 13.9], [5.1, 6.22, 14.18], [2.97, 2.07, 14.19], [1.76, 4.66, 15.07], [1.76, 7.78, 15.07], [4.65, 3.64, 15.7], [4.65, 0.51, 15.7], [0.08, 6.22, 16.59], [2.22, 2.07, 16.59], [2.89, 0.0, 16.88], [2.89, 4.15, 16.88], [3.56, 6.22, 17.16], [5.7, 2.07, 17.17], [1.13, 4.66, 18.05], [1.13, 7.78, 18.05], [4.02, 3.64, 18.68], [4.02, 0.51, 18.68], [2.81, 6.22, 19.57], [0.67, 2.07, 19.57], [0.0, 0.0, 19.85], [0.0, 4.15, 19.85], [5.1, 6.22, 20.14], [2.97, 2.07, 20.14], [1.76, 4.66, 21.03], [1.76, 7.78, 21.03], [4.66, 3.67, 21.67], [4.61, 0.61, 21.55], [0.07, 6.2, 22.74], [2.3, 2.05, 22.69], [2.95, 8.24, 22.74], [2.89, 4.16, 22.79], [3.52, 6.19, 23.04], [5.72, 2.11, 23.05], [1.08, 4.44, 23.94], [1.57, 7.95, 24.41], [3.92, 3.73, 24.73], [4.34, 0.56, 24.3], [3.0, 6.2, 25.57], [0.5, 2.09, 25.57], [5.7, 8.26, 25.84], [0.01, 4.2, 25.78], [5.29, 6.25, 25.23], [2.8, 1.85, 25.54], [1.71, 4.88, 27.02], [3.79, 8.11, 26.94], [1.97, 2.93, 49.98], [0.19, 2.12, 50.52], [3.16, 0.01, 48.67], [3.17, 2.07, 48.66], [2.2, 2.78, 46.95], [0.26, 2.08, 46.96], [5.09, 2.77, 45.27], [3.16, 2.08, 45.27], [2.2, 2.77, 43.57], [0.27, 2.08, 43.57], [5.09, 2.77, 41.88], [3.16, 2.08, 41.88], [2.2, 2.77, 40.18], [0.27, 2.08, 40.18], [3.16, 0.01, 38.49], [3.16, 2.08, 38.49], [2.2, 2.77, 36.79], [0.27, 2.08, 36.79], [5.09, 2.77, 35.1], [3.16, 2.08, 35.09], [2.2, 2.77, 33.4], [0.27, 2.08, 33.4], [5.09, 2.77, 31.72], [3.16, 2.08, 31.74], [2.19, 2.81, 30.1], [0.31, 2.05, 30.02], [4.89, 2.94, 28.71], [3.13, 2.12, 28.44], [3.89, 5.69, 49.98], [2.12, 4.89, 50.52], [5.09, 2.78, 48.67], [5.1, 4.84, 48.66], [4.12, 5.54, 46.95], [2.19, 4.85, 46.96], [1.24, 5.54, 45.27], [5.08, 4.84, 45.27], [4.13, 5.54, 43.57], [2.19, 4.84, 43.57], [1.24, 5.54, 41.88], [5.08, 4.84, 41.88], [4.13, 5.54, 40.18], [2.19, 4.84, 40.18], [5.09, 2.77, 38.49], [5.08, 4.84, 38.49], [4.13, 5.54, 36.79], [2.19, 4.84, 36.79], [1.24, 5.54, 35.1], [5.08, 4.84, 35.09], [4.13, 5.54, 33.4], [2.19, 4.84, 33.4], [1.22, 5.55, 31.71], [5.07, 4.85, 31.72], [4.07, 5.57, 30.06], [2.16, 4.86, 30.03], [1.22, 5.46, 28.24], [4.95, 4.91, 28.34], [0.04, 0.16, 49.98], [4.04, 7.65, 50.52], [1.24, 5.54, 48.67], [1.25, 7.6, 48.66], [0.27, 0.01, 46.95], [4.12, 7.61, 46.96], [3.16, 0.01, 45.27], [1.23, 7.61, 45.27], [0.27, 0.01, 43.57], [4.12, 7.61, 43.57], [3.16, 0.01, 41.88], [1.23, 7.61, 41.88], [0.27, 0.01, 40.18], [4.12, 7.61, 40.18], [1.24, 5.54, 38.49], [1.23, 7.61, 38.49], [0.27, 0.01, 36.79], [4.12, 7.61, 36.79], [3.16, 0.01, 35.1], [1.23, 7.61, 35.09], [0.27, 0.01, 33.4], [4.12, 7.61, 33.4], [3.17, 0.01, 31.69], [1.24, 7.61, 31.7], [0.31, 8.26, 29.98], [4.14, 7.61, 29.99], [3.21, 0.02, 28.25], [1.24, 7.62, 28.25]], "relaxed_positions_A": [[3.69, 4.01, 7.09], [3.69, 0.13, 7.08], [2.97, 6.22, 7.73], [0.62, 2.07, 7.63], [5.63, 0.1, 7.98], [5.63, 4.05, 7.98], [5.24, 6.22, 8.14], [2.86, 2.08, 8.09], [1.67, 4.7, 9.12], [1.67, 7.74, 9.12], [4.71, 3.67, 9.81], [4.71, 0.48, 9.81], [0.13, 6.22, 10.58], [2.21, 2.07, 10.59], [2.87, 0.0, 10.89], [2.87, 4.14, 10.89], [3.55, 6.22, 11.14], [5.71, 2.07, 11.25], [1.13, 4.66, 12.1], [1.13, 7.78, 12.1], [4.02, 3.64, 12.72], [4.02, 0.51, 12.72], [2.81, 6.22, 13.61], [0.67, 2.07, 13.62], [0.0, 0.0, 13.9], [0.0, 4.15, 13.9], [5.1, 6.22, 14.18], [2.97, 2.07, 14.19], [1.76, 4.66, 15.07], [1.76, 7.78, 15.07], [4.65, 3.64, 15.7], [4.65, 0.51, 15.7], [0.08, 6.22, 16.59], [2.22, 2.07, 16.59], [2.89, 0.0, 16.88], [2.89, 4.15, 16.88], [3.56, 6.22, 17.16], [5.7, 2.07, 17.17], [1.13, 4.66, 18.05], [1.13, 7.78, 18.05], [4.02, 3.64, 18.68], [4.02, 0.51, 18.68], [2.81, 6.22, 19.57], [0.67, 2.07, 19.57], [0.0, 0.0, 19.85], [0.0, 4.15, 19.85], [5.1, 6.22, 20.14], [2.97, 2.07, 20.14], [1.76, 4.66, 21.03], [1.76, 7.78, 21.03], [4.66, 3.67, 21.66], [4.63, 0.58, 21.56], [0.06, 6.21, 22.74], [2.29, 2.06, 22.65], [2.95, 8.25, 22.74], [2.9, 4.17, 22.79], [3.51, 6.2, 23.04], [5.72, 2.11, 23.06], [1.1, 4.45, 23.93], [1.54, 7.98, 24.37], [3.94, 3.73, 24.69], [4.31, 0.56, 24.31], [2.99, 6.23, 25.59], [0.47, 2.1, 25.57], [5.69, 8.26, 25.82], [0.02, 4.22, 25.75], [5.3, 6.25, 25.22], [2.78, 1.89, 25.54], [1.71, 4.86, 26.98], [3.83, 8.12, 26.95], [2.0, 2.91, 50.01], [0.22, 2.1, 50.54], [3.19, -0.01, 48.7], [3.2, 2.05, 48.68], [2.23, 2.75, 46.97], [0.29, 2.06, 46.99], [5.12, 2.75, 45.3], [3.19, 2.06, 45.3], [2.23, 2.75, 43.6], [0.3, 2.06, 43.6], [5.12, 2.75, 41.9], [3.19, 2.06, 41.9], [2.23, 2.75, 40.21], [0.3, 2.06, 40.21], [3.19, -0.02, 38.51], [3.19, 2.06, 38.51], [2.23, 2.75, 36.82], [0.3, 2.06, 36.82], [5.12, 2.75, 35.12], [3.19, 2.06, 35.12], [2.23, 2.75, 33.43], [0.3, 2.06, 33.42], [5.11, 2.75, 31.76], [3.19, 2.05, 31.76], [2.22, 2.79, 30.13], [0.34, 2.01, 30.06], [4.92, 2.9, 28.76], [3.15, 2.09, 28.44], [3.92, 5.67, 50.01], [2.15, 4.86, 50.54], [5.12, 2.76, 48.7], [5.13, 4.81, 48.68], [4.15, 5.52, 46.97], [2.22, 4.83, 46.99], [1.27, 5.52, 45.3], [5.11, 4.82, 45.3], [4.16, 5.52, 43.6], [2.22, 4.82, 43.6], [1.27, 5.52, 41.9], [5.11, 4.82, 41.9], [4.16, 5.52, 40.21], [2.22, 4.82, 40.21], [5.12, 2.75, 38.51], [5.11, 4.82, 38.51], [4.16, 5.52, 36.82], [2.22, 4.82, 36.82], [1.27, 5.52, 35.12], [5.11, 4.82, 35.12], [4.16, 5.52, 33.43], [2.22, 4.82, 33.42], [1.25, 5.52, 31.73], [5.11, 4.82, 31.74], [4.1, 5.53, 30.1], [2.18, 4.83, 30.02], [1.24, 5.42, 28.22], [4.98, 4.87, 28.34], [0.07, 0.14, 50.01], [4.07, 7.63, 50.54], [1.27, 5.52, 48.7], [1.28, 7.58, 48.68], [0.3, -0.01, 46.97], [4.15, 7.59, 46.99], [3.19, -0.02, 45.3], [1.26, 7.59, 45.3], [0.3, -0.02, 43.6], [4.15, 7.59, 43.6], [3.19, -0.02, 41.9], [1.26, 7.59, 41.9], [0.3, -0.02, 40.21], [4.15, 7.59, 40.21], [1.27, 5.52, 38.51], [1.26, 7.59, 38.51], [0.3, -0.02, 36.82], [4.15, 7.59, 36.82], [3.19, -0.02, 35.12], [1.26, 7.59, 35.12], [0.3, -0.02, 33.43], [4.15, 7.59, 33.42], [3.2, -0.02, 31.71], [1.27, 7.58, 31.73], [0.33, 8.23, 30.01], [4.17, 7.58, 30.0], [3.24, 0.01, 28.27], [1.28, 7.59, 28.26]], "largest_force_eV_per_A": 0.036}, "notes_on_the_results": {"warnings": ["The joined cell has rearranged, moving an atom of O in LaLuO₃ by 2.1 Å, and another search could end elsewhere."]}, "run_times": ["structure search with the learned potential PET-MAD and D3 (154 atoms): 353 s on 16 vCPUs (AMD EPYC).", "r²SCAN+rVV10 potentials and edges of a bulk crystal in our DFT code (20 atoms): 13 s on 16 vCPUs (AMD EPYC).", "HSE06 band edges of a bulk crystal in our DFT code (20 atoms): 108 s on 60 vCPUs (AMD EPYC).", "r²SCAN+rVV10 potentials and edges of a bulk crystal in our DFT code (2 atoms): 4 s on 16 vCPUs (AMD EPYC).", "HSE06 band edges of a bulk crystal in our DFT code (2 atoms): 8 s on 16 vCPUs (Intel Xeon).", "r²SCAN+rVV10 relaxation of a slab in our DFT code, 2 runs (70 to 154 atoms): 484 to 1,248 s each on 16 vCPUs (AMD EPYC, Intel Xeon).", "r²SCAN+rVV10 single point of a slab in our DFT code, 2 runs (70 to 154 atoms): 202 to 696 s each on 16 vCPUs (AMD EPYC, Intel Xeon).", "r²SCAN+rVV10 relaxation of a slab in our DFT code (84 atoms): 69 s on 16 vCPUs (AMD EPYC).", "r²SCAN+rVV10 single point of a slab in our DFT code (84 atoms): 66 s on 16 vCPUs (AMD EPYC)."]}